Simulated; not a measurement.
{"material": "ZrO2 with Ge on 12.5% of the cation sites, as a (111) film at 0% biaxial strain", "wanted": "its polar phase's reversal", "method": "Plane-wave PAW r²SCAN+rVV10 relaxations, in a cell of 96 sites, from starts that the learned potential PET-MAD proposed.", "no_result": "No stress-free polar phase was found for this composition, so there was no plane from which to strain a film.", "run_times": ["one phase's search with PET-MAD, and its r²SCAN+rVV10 relaxations, 5 runs (96 atoms): 209 to 583 s each on 4 vCPUs (AMD EPYC).", "one phase's search with PET-MAD, and its r²SCAN+rVV10 relaxations, 5 runs (96 atoms): 208 to 517 s each on 8 vCPUs (AMD EPYC)."]}